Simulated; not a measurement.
{"series": "He in conducting carbides, at vacancies", "what_changes": "the host", "about": "These values are gathered from the members' own records, and the series may have further members that aren't given here. A pair of members is compared in the methods that have both. The methods disagree on it if two put it in opposite orders, each by more than any stated margin, and it's otherwise too close to tell if one is within that margin. Signs are counted likewise. A percentage is null where the mean size is within the margin. Agreement between methods doesn't show that they're right.", "quantities": [{"quantity": "the static solution energy from the guest's element, with the removed atom going to its own pure element, in eV", "methods_and_checks": ["The guest's element is taken as He gas. Calculated in VASP, in an ideal crystal, at r²SCAN's structures, which began from learned potentials' searches. The other methods are single points. We found no sound measurement for this sort of guest and host, so these values are unchecked."], "members": [{"member": "TiC (C site)", "r²SCAN": 2.77, "r²SCAN+rVV10": 2.86, "PBEsol": 2.57, "RPBE": 2.56}, {"member": "TiC (Ti site)", "note": "That vacancy isn't a plain one: when alone a host atom leaves its site, and with the guest a host atom leaves its site.", "r²SCAN": 8.15, "r²SCAN+rVV10": 8.35, "PBEsol": 7.38, "RPBE": 7.07}, {"member": "Ti₂AlC (Al site)", "r²SCAN": 3.7, "r²SCAN+rVV10": 3.78, "PBEsol": 3.6, "RPBE": 3.57}, {"member": "Ti₂AlC (C site)", "r²SCAN": 5.67, "r²SCAN+rVV10": 5.66, "PBEsol": 5.23, "RPBE": 5.44}, {"member": "Ti₂AlC (Ti site)", "note": "That vacancy isn't a plain one: when alone a host atom takes another element's site, and with the guest a host atom takes another element's site.", "r²SCAN": 5.14, "r²SCAN+rVV10": 5.23, "PBEsol": 5.06, "RPBE": 4.97}, {"member": "Mo₂C (C site)", "r²SCAN": 5.0, "r²SCAN+rVV10": 5.01, "PBEsol": 4.88, "RPBE": 5.12}, {"member": "Mo₂C (Mo site)", "r²SCAN": 3.9, "r²SCAN+rVV10": 4.03, "PBEsol": 4.27, "RPBE": 3.98}, {"member": "TaC (C site)", "r²SCAN": 4.44, "r²SCAN+rVV10": 4.49, "PBEsol": 4.17, "RPBE": 4.4}, {"member": "TaC (Ta site)", "r²SCAN": 4.33, "r²SCAN+rVV10": 4.47, "PBEsol": 5.01, "RPBE": 4.51}, {"member": "WC (C site)", "r²SCAN": 6.5, "r²SCAN+rVV10": 6.54, "PBEsol": 6.34, "RPBE": 6.48}, {"member": "WC (W site)", "r²SCAN": 7.88, "r²SCAN+rVV10": 8.04, "PBEsol": 8.07, "RPBE": 7.63}], "agreement": {"margin": 0.03, "all methods": {"on_each_member's_sign": {"agree": 11, "disagree": 0}, "on_each_pair's_order": {"agree": 50, "disagree": 5}}, "r²SCAN+rVV10 against r²SCAN": {"on_each_member's_sign": {"agree": 11, "disagree": 0}, "on_each_pair's_order": {"agree": 54, "disagree": 0, "too_close_to_tell": 1}, "mean_difference": 0.0891, "mean_absolute_difference_as_percent_of_the_mean_size": 1.7, "mean_absolute_difference_in_changes_between_members_as_percent_of_their_mean_size": 3.9}, "PBEsol against r²SCAN": {"on_each_member's_sign": {"agree": 11, "disagree": 0}, "on_each_pair's_order": {"agree": 51, "disagree": 4}, "mean_difference": -0.0818, "mean_absolute_difference_as_percent_of_the_mean_size": 5.9, "mean_absolute_difference_in_changes_between_members_as_percent_of_their_mean_size": 22.2}, "RPBE against r²SCAN": {"on_each_member's_sign": {"agree": 11, "disagree": 0}, "on_each_pair's_order": {"agree": 52, "disagree": 3}, "mean_difference": -0.159, "mean_absolute_difference_as_percent_of_the_mean_size": 4.4, "mean_absolute_difference_in_changes_between_members_as_percent_of_their_mean_size": 16.8}}}, {"quantity": "the static binding energy of an interstitial guest to the vacancy, positive where they attract, in eV", "methods_and_checks": ["Calculated in VASP, in an ideal crystal, at r²SCAN's structures, which began from learned potentials' searches. The other methods are single points. We found no sound measurement for this sort of guest and host, so these values are unchecked."], "members": [{"member": "TiC (C site)", "r²SCAN": 3.0, "r²SCAN+rVV10": 3.09, "PBEsol": 2.61, "RPBE": 2.54}, {"member": "TiC (Ti site)", "note": "That vacancy isn't a plain one: when alone a host atom leaves its site, and with the guest a host atom leaves its site.", "r²SCAN": 3.26, "r²SCAN+rVV10": 3.37, "PBEsol": 2.91, "RPBE": 2.83}, {"member": "Ti₂AlC (Al site)", "r²SCAN": 1.81, "r²SCAN+rVV10": 1.84, "PBEsol": 1.8, "RPBE": 1.75}, {"member": "Ti₂AlC (C site)", "r²SCAN": 0.17, "r²SCAN+rVV10": 0.19, "PBEsol": 0.33, "RPBE": 0.11}, {"member": "Ti₂AlC (Ti site)", "note": "That vacancy isn't a plain one: when alone a host atom takes another element's site, and with the guest a host atom takes another element's site.", "r²SCAN": 1.85, "r²SCAN+rVV10": 1.88, "PBEsol": 1.83, "RPBE": 1.79}, {"member": "Mo₂C (C site)", "r²SCAN": 0.24, "r²SCAN+rVV10": 0.24, "PBEsol": 0.4, "RPBE": 0.26}, {"member": "Mo₂C (Mo site)", "r²SCAN": 2.82, "r²SCAN+rVV10": 2.86, "PBEsol": 2.85, "RPBE": 2.86}, {"member": "TaC (C site)", "r²SCAN": 2.04, "r²SCAN+rVV10": 2.04, "PBEsol": 2.12, "RPBE": 2.06}, {"member": "TaC (Ta site)", "r²SCAN": 4.96, "r²SCAN+rVV10": 5.02, "PBEsol": 5.02, "RPBE": 4.9}, {"member": "WC (C site)", "r²SCAN": 1.39, "r²SCAN+rVV10": 1.4, "PBEsol": 1.62, "RPBE": 1.55}, {"member": "WC (W site)", "r²SCAN": 3.88, "r²SCAN+rVV10": 3.91, "PBEsol": 3.98, "RPBE": 4.06}], "agreement": {"margin": 0.03, "all methods": {"on_each_member's_sign": {"agree": 11, "disagree": 0}, "on_each_pair's_order": {"agree": 52, "disagree": 1, "too_close_to_tell": 2}}, "r²SCAN+rVV10 against r²SCAN": {"on_each_member's_sign": {"agree": 11, "disagree": 0}, "on_each_pair's_order": {"agree": 55, "disagree": 0}, "mean_difference": 0.0382, "mean_absolute_difference_as_percent_of_the_mean_size": 1.7, "mean_absolute_difference_in_changes_between_members_as_percent_of_their_mean_size": 2.3}, "PBEsol against r²SCAN": {"on_each_member's_sign": {"agree": 11, "disagree": 0}, "on_each_pair's_order": {"agree": 53, "disagree": 1, "too_close_to_tell": 1}, "mean_difference": 0.00455, "mean_absolute_difference_as_percent_of_the_mean_size": 6.3, "mean_absolute_difference_in_changes_between_members_as_percent_of_their_mean_size": 12.5}, "RPBE against r²SCAN": {"on_each_member's_sign": {"agree": 11, "disagree": 0}, "on_each_pair's_order": {"agree": 53, "disagree": 1, "too_close_to_tell": 1}, "mean_difference": -0.0645, "mean_absolute_difference_as_percent_of_the_mean_size": 6.1, "mean_absolute_difference_in_changes_between_members_as_percent_of_their_mean_size": 12.9}}}]}